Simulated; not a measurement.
{"property": "energy of slip along a plane", "host": "GaN", "host_structure": "wurtzite", "slip": "slip by 1/3[-1 2 -1 0] on (1 0 -1 0)", "condition": "−2% of biaxial strain", "series": ["The slip by 1/3[-1 2 -1 0] on (1 0 -1 0) in wurtzite GaN, by biaxial strain"], "definition": "It's the generalised stacking-fault energy: the excess over the perfect crystal, for each unit of area, as the crystal above a plane slips on that below. Its highest value is the unstable fault energy, and isn't a dislocation's Peierls barrier. On the straight path the atoms and the cell relax only along the normal. Its second half mirrors its first. No atom relaxes along the vector, and the plane keeps its smallest cell, so a lower route may exist. Where the plane has unlike gaps between its layers of atoms, the curve is for one of them, which the structure shows. The strain lies in the fault's plane, and the crystal is free along the normal.", "method": "r²SCAN, with plane waves and PAW, in a leaning periodic cell of 32 atoms with no vacuum, and one slip plane in its 22 Å. The learned potential PET-MAD mapped 121 shifts, up to 1.1 Å to either side of the straight path, in the unstrained neutral crystal. It found no route over 4% lower, and r²SCAN's top fell by under 2% when it was shaken and freed sideways. The plane waves faded out smoothly about a cutoff of 510 eV, with Gaussian smearing of 0.05 eV, and energies are taken to zero width. It was relaxed on 9×5×1 (generalised) k-points, and its energy is on 15×9×1 (generalised). The DFT code's search for lower electronic states ran on each final structure, and included magnetic ones. HSE06, PBEsol and LDA repeated the highest points as single points on r²SCAN's structures, at 480, 480 and 480 eV. The structures were scaled by 1.000 for PBEsol and 0.991 for LDA, which brings the pure host to that functional's own volume. HSE06 took the coarser mesh, and its energies add r²SCAN's change from that to the finer one. There is no spin–orbit coupling, and no vibration or temperature. Neighbours are listed out to 2.37 Å, or to 1.22 times the nearest one's distance if that is more.", "known_errors": "The energy of slip hasn't been checked against measurements. Cells half as long again moved six curves' tops by 0.3% on average. A search on a wider grid, with about four times the points, found no lower unbroken path for any of 20 curves drawn at random. The effect of strain or of carriers hasn't been checked against measurements.", "geometry_r2SCAN": {"vector_in_the_printed_cells_ang": [-3.12, 0.0, 0.0], "its_length_ang": 3.12, "gap_between_the_atomic_planes_ang": 1.826}, "straight_path": {"highest_energy_mJ_per_m2": {"r2SCAN": 2360, "HSE06": 2416, "PBEsol": 2192, "LDA": 2313}, "agreement": "The methods agree on the sign. They span 224, or 10% of their mean size.", "its_share_of_the_vector": 0.5, "steepest_slope_r2SCAN_GPa": 24.67, "curve_r2SCAN": {"share_of_the_vector": [0.083, 0.167, 0.25, 0.333, 0.417, 0.5], "energy_mJ_per_m2": [117, 464, 1005, 1637, 2159, 2360], "restoring_stress_GPa": [9.0, 17.44, 23.57, 23.74, 14.93, 0.0], "expansion_along_the_normal_ang": [0.0, 0.01, 0.04, 0.07, 0.11, 0.13], "gap_on_the_mesh_eV": [2.85, 2.78, 2.67, 2.53, 2.4, 2.35], "shortest_distance_across_the_plane_ang": ["Ga–N 1.95", "Ga–N 1.98", "N–Ga 2.04", "Ga–N 2.15", "Ga–N 2.31", "N–Ga 2.48"]}, "at_the_highest_point_r2SCAN": {"on_the_coarser_mesh_mJ_per_m2": 2360, "nearest_inequivalent_atoms": [{"element": "Ga", "height_ang": -3.79, "neighbours_ang": "4 N at 1.929", "bader_charge_e": 1.68}, {"element": "N", "height_ang": -3.76, "neighbours_ang": "3 Ga at 1.930, 1 Ga at 1.943", "bader_charge_e": -1.68}, {"element": "N", "height_ang": -1.96, "neighbours_ang": "2 Ga at 1.931, 2 Ga at 1.953", "bader_charge_e": -1.64}, {"element": "Ga", "height_ang": -1.92, "neighbours_ang": "1 N at 1.930, 1 N at 1.943, 2 N at 1.975", "bader_charge_e": 1.65}, {"element": "Ga", "height_ang": -0.96, "neighbours_ang": "1 N at 1.931, 2 N at 1.953", "bader_charge_e": 1.66}, {"element": "N", "height_ang": -0.87, "neighbours_ang": "1 Ga at 1.931, 2 Ga at 1.975", "bader_charge_e": -1.66}], "cell_ang": [[3.12, 0.0, 0.0], [0.0, 5.081, 0.0], [-1.56, 0.0, 22.482]], "atoms_ang": ["N 0.000 3.158 0.844", "Ga 0.000 0.007 0.860", "Ga 1.560 2.547 1.799", "N 1.560 0.618 1.815", "N 1.560 3.158 3.637", "Ga 1.560 0.007 3.654", "Ga 0.000 2.547 4.591", "N 0.000 0.618 4.611", "N 0.000 3.158 6.427", "Ga 0.000 0.007 6.451", "Ga 1.560 2.547 7.381", "N 1.560 0.618 7.410", "N 1.560 3.158 9.213", "Ga 1.560 0.007 9.254", "Ga 0.000 2.547 10.217", "N 0.000 0.618 10.299", "N 1.560 3.158 12.048", "Ga 1.560 0.007 12.131", "Ga 0.000 2.547 13.093", "N 0.000 0.618 13.134", "N 0.000 3.158 14.938", "Ga 0.000 0.007 14.967", "Ga 1.560 2.547 15.896", "N 1.560 0.618 15.921", "N 1.560 3.158 17.736", "Ga 1.560 0.007 17.757", "Ga 0.000 2.547 18.693", "N 0.000 0.618 18.711", "N 0.000 3.158 20.532", "Ga 0.000 0.007 20.548", "Ga 1.560 2.547 21.488", "N 1.560 0.618 21.503"]}}, "perfect_crystal_r2SCAN": {"space_group": "P6_3mc (186)", "unstrained_cell_to_which_the_indices_refer": {"a_ang": 3.184, "b_ang": 3.184, "c_ang": 5.184, "alpha": 90.0, "beta": 90.0, "gamma": 120.0}, "bulk_modulus_at_fixed_shape_and_sites_GPa": 197, "unstrained_gap_eV": 2.37, "stress_xx_yy_zz_GPa_tension_positive": [-7.9, -9.0, 0.0], "atoms": [{"element": "N", "neighbours_ang": "3 Ga at 1.928, 1 Ga at 1.937", "bader_charge_e": -1.68}, {"element": "Ga", "neighbours_ang": "3 N at 1.928, 1 N at 1.937", "bader_charge_e": 1.68}]}, "run_times": ["r²SCAN relaxation of the perfect crystal, in the DFT code (4 atoms): 12 s on 8 vCPUs (AMD EPYC).", "a search of paths of slip on the learned potential PET-MAD (20 atoms): 25 s on 16 vCPUs (AMD EPYC).", "r²SCAN single points of the perfect crystal, in the DFT code (32 atoms): 102 s on 8 vCPUs (AMD EPYC).", "r²SCAN relaxations and single points along a slip, in the DFT code, 7 runs (32 atoms): 48 to 83 s each on 16 vCPUs (AMD EPYC).", "HSE06 single points on r²SCAN's structures, in the DFT code (32 atoms): 17 s on one H100.", "PBEsol search for the perfect crystal's volume, in the DFT code (4 atoms): 4 s on 8 vCPUs (AMD EPYC).", "PBEsol single points on r²SCAN's structures, in the DFT code (32 atoms): 53 s on 16 vCPUs (AMD EPYC).", "LDA search for the perfect crystal's volume, in the DFT code (4 atoms): 4 s on 8 vCPUs (AMD EPYC).", "LDA single points on r²SCAN's structures, in the DFT code (32 atoms): 63 s on 16 vCPUs (AMD EPYC)."]}